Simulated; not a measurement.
{"material": "R-3m CuCrO₂(1-102) on P6₃/mmc AgAlO₂(10-10)", "family": "junctions of semiconductors and insulators", "design": {"substrate": "AgAlO2", "film": "CuCrO2", "fit": 1}, "method": "One abrupt interface between two stoichiometric slabs in vacuum, at 0 K, with the film strained to the substrate. Indices are on the axes of each space group's standard setting. Each crystal was relaxed beforehand in r²SCAN+rVV10 in VASP. The learned potential PET-MAD ranked its faces and endings, and with D3 chose the arrangement, and but for magnetic metals and some other magnets set the film's thinning and inner displacements and each slab's far face, which DFT holds as they are. r²SCAN+rVV10 in our DFT code (PAW, 480 eV, dipole correction) relaxed up to 6 Å on each side of the interface, and the same atoms of each slab alone, for up to three pairs of endings. The values are those of the pair with the highest work of separation less the cost of its two cuts, which is the potential's less what the bare slabs gain in DFT. Band edges are those of the unstrained bulk crystals in HSE06, plus any spin–orbit shift from r²SCAN in VASP, lined up by the atoms' potentials in each slab's middle, and followed to the interface along any field there.", "check_against_measurements": {"summary": "The valence offsets were compared with published measurements on 103 pairs, whatever face was measured, and the conduction offsets on 40, many of them derived from measured gaps. They were 0.91 and 0.93 eV off (root mean square). Half of the valence offsets were within 0.38 eV, but 19 missed by over 1 eV, and the worst by 3.9 eV. Sorted afterwards, those with a face that is said to be made neutral by a partly filled plane, or with a warning of a field, did no better than predicting no change, and those with a gap of over 6 eV were about 1.2 eV off. The work and the dipole are unchecked. About a fifth of the library was added after this comparison: most of its magnets, ordered alloys and semimetals, every crystal of over 24 atoms, and those with Pr, Nd or a noble gas.", "properties": {"valence offset": {"bar": "missed, with a mean error in a change of 0.92 eV, against a bar of 0.35 and 1.76 for predicting no change", "least_change_taken_as_resolved": "0.95 eV"}, "conduction offset": {"bar": "missed, with a mean error in a change of 0.70 eV, against a bar of 0.35 and 1.42 for predicting no change", "least_change_taken_as_resolved": "0.95 eV"}}}, "warnings": ["HSE06 can miss a magnet's gap by over 1 eV. It makes those of iron(III)'s and chromium(III)'s oxides too wide, and those of manganese(II)'s compounds too narrow.", "Nothing tests how far the two crystals would react in time, or whether this interface could be grown. Other faces, endings or oxygen contents can give very different values."], "substrate": {"formula": "AgAlO2", "space_group": "P6_3/mmc", "lattice_lengths_A": [2.869, 2.869, 12.224], "face": "(10-10)", "cells_in_the_ending": 1, "outer_planes_before_relaxing": "AgO₂, Al₂ at 0.8 Å, AgO₂ at 1.7 Å, AgO₂ at 2.5 Å", "on_the_relaxed_bare_face": "each element's outermost atom lies at a depth of 0.0 Å for Ag, 0.2 Å for O and 1.0 Å for Al", "hse06_gap_eV": 2.88, "r2scan_rvv10_gap_without_spin_orbit_coupling_eV": 1.92, "spin_orbit_coupling_included": true, "bare_ionisation_energy_eV": 6.54, "bare_electron_affinity_eV": 3.66}, "film": {"formula": "CuCrO2", "space_group": "R-3m", "lattice_lengths_A": [2.933, 2.933, 17.195], "face": "(1-102)", "cells_in_the_ending": 1, "outer_planes_before_relaxing": "O, CuCr at 0.5 Å, O at 1.0 Å, O at 2.4 Å", "on_the_relaxed_bare_face": "each element's outermost atom lies at a depth of 0.0 Å for O, 0.5 Å for Cr and 0.5 Å for Cu", "space_group_note": "The group is that without the spins. The cell was relaxed in a magnetic order of lower symmetry.", "note": "The lattice lengths are the unstrained crystal's, and the bare levels the strained film's.", "hse06_gap_eV": 3.26, "r2scan_rvv10_gap_without_spin_orbit_coupling_eV": 1.89, "spin_orbit_coupling_included": false, "bare_ionisation_energy_eV": 5.66, "bare_electron_affinity_eV": 2.4}, "fit": "2 cells of CuCrO₂(1-102) on 1 of AgAlO₂(10-10), with [11-20] along [1-210], in 35.1 Å² and 128 atoms; the film is strained by +2.5% and −3.4% in the plane and +0.5% along its normal", "values": {"valence_offset_eV": 1.22, "conduction_offset_eV": 1.61, "work_of_separation_J_per_m2": 1.51, "shortest_distance_across_A": 1.97, "interface_dipole_eV": 0.34, "alignment": "staggered (type II), with the lower conduction edge in AgAlO₂ and the higher valence edge in CuCrO₂"}, "standard_errors": {}, "definitions": {"valence_offset_eV": "The film's valence edge less the substrate's.", "conduction_offset_eV": "The film's conduction edge less the substrate's.", "work_of_separation_J_per_m2": "The energy to part the interface into two relaxed slabs, with the film still strained.", "shortest_distance_across_A": "The shortest distance between an atom of the substrate and one of the film.", "interface_dipole_eV": "How far joining raises the film's levels against the substrate's, from where a common vacuum level puts them."}, "search": ["the learned potential PET-MAD, with D3's dispersion, relaxed 32 placings, and has a work of separation of 1.21 J/m² for this one", "AgAlO₂ ends, before relaxing and in one cell of its face, in AgO₂, Al₂ at 0.8 Å, AgO₂ at 1.7 Å, AgO₂ at 2.5 Å", "CuCrO₂ ends, before relaxing and in one cell of its face, in O, CuCr at 0.5 Å, O at 1.0 Å, O at 2.4 Å", "the potential has no spin, and was given Ga in place of Cr"], "other_endings": [], "bonding": "shortest distance across 1.97 Å (Cr–O, the film's atom first); contacts within 1.17 times their covalent radii and 0.7 Å of both atoms' shortest: Cr–O 5.7 per nm² at 1.97–2.00 Å, Cu–Ag 5.7 per nm² at 2.66 Å", "magnetism": ["bulk CuCrO₂ is antiferromagnetic, with 2.8 µB on Cr, which came lowest from 4 collinear starts in VASP's r²SCAN before it was relaxed, though another nearly ties with it; longer and non-collinear orders weren't tried, and the real crystal's may differ", "in our DFT code's spheres, which differ from VASP's, its magnetic atoms nearest the interface have 2.3 to 2.4 µB on Cr, against 2.3 µB on Cr at the bare face; inside the slab they have 2.4 µB on Cr", "CuCrO₂'s cells are counted as magnetic ones, and its slab's moments needn't cancel", "CuCrO₂'s edges leave out spin–orbit coupling", "with spins started as in the bulk, the joined cell has 0.0 µB, and its parts 0.0"], "moments_of_the_structures_atoms_bohr_magnetons": [0.0, 0.0, -0.0, 0.0, -0.0, -0.0, 0.0, 0.0, 0.0, -0.0, -0.0, 0.0, 0.0, 0.0, -0.0, -0.0, 0.0, -0.0, 0.0, -0.0, -0.0, 0.0, -0.0, -0.0, 0.0, 0.0, 0.0, 0.0, -0.0, 0.0, 0.0, 0.0, 0.0, 0.0, 0.0, -0.0, -0.0, 0.0, 0.0, 0.0, 0.0, 0.0, 0.0, 0.0, -0.0, 0.0, 0.0, 0.0, 0.0, 0.0, 0.0, 0.0, 0.0, 0.0, 0.0, 0.0, 0.0, 0.0, 0.0, 0.0, 0.0, 0.01, 0.0, 0.0, -0.01, 0.02, -2.29, -0.02, 0.01, 2.36, -0.02, 0.01, -0.01, 0.02, -2.36, -0.02, 0.01, 2.35, -0.02, 0.01, -0.01, 0.02, -2.36, -0.01, 0.01, 2.36, -0.02, 0.01, -0.01, 0.02, -2.35, -0.01, 0.02, 2.3, -0.01, -0.01, -0.01, 0.02, -2.29, -0.02, 0.01, 2.36, -0.02, 0.01, -0.01, 0.02, -2.36, -0.02, 0.01, 2.35, -0.02, 0.01, -0.01, 0.02, -2.36, -0.01, 0.01, 2.36, -0.02, 0.0, -0.0, 0.02, -2.35, -0.0, 0.0, 2.4, -0.01, 0.01], "structure": {"cell_A": [[2.869, 0.0, 0.0], [0.0, 12.224, 0.0], [0.0, 0.0, 51.84]], "symbols": "Ag O O Al Al Ag O O Ag O O Al Al Ag O O Ag O O Al Al Ag O O Ag O O Al Al Ag O O Ag O O Al Al Ag O O Ag O O Al Al Ag O O Ag O O Al Al Ag O O Ag O O Al Al Ag O O O Cu Cr O O Cr Cu O O Cu Cr O O Cr Cu O O Cu Cr O O Cr Cu O O Cu Cr O O Cr Cu O O Cu Cr O O Cr Cu O O Cu Cr O O Cr Cu O O Cu Cr O O Cr Cu O O Cu Cr O O Cr Cu O", "substrate_atoms": 64, "positions_from_the_learned_potential_A": [[0.0, 3.05, 6.55], [2.87, 0.95, 6.73], [2.87, 5.16, 6.73], [1.43, 0.21, 7.56], [1.43, 5.9, 7.56], [0.0, 9.17, 8.27], [2.87, 11.29, 8.27], [2.87, 7.04, 8.26], [1.43, 3.05, 9.14], [1.43, 0.96, 9.25], [1.43, 5.15, 9.25], [2.87, 12.2, 10.02], [2.87, 6.13, 10.02], [1.44, 9.17, 10.8], [1.43, 11.25, 10.83], [1.43, 7.08, 10.83], [0.0, 3.06, 11.65], [0.0, 0.94, 11.67], [2.87, 5.17, 11.67], [1.43, 0.0, 12.49], [1.43, 6.11, 12.49], [2.87, 9.17, 13.32], [2.87, 11.27, 13.32], [2.87, 7.07, 13.32], [1.43, 3.06, 14.15], [1.43, 0.95, 14.15], [1.43, 5.16, 14.15], [0.0, 0.0, 14.98], [0.0, 6.11, 14.98], [1.43, 9.17, 15.81], [1.43, 11.27, 15.81], [1.43, 7.07, 15.81], [0.0, 3.06, 16.64], [0.0, 0.95, 16.64], [0.0, 5.16, 16.64], [1.43, 0.0, 17.46], [1.43, 6.11, 17.46], [2.87, 9.17, 18.29], [2.87, 11.27, 18.29], [2.87, 7.07, 18.29], [1.43, 3.06, 19.12], [1.43, 0.95, 19.12], [1.43, 5.16, 19.12], [0.0, 0.0, 19.95], [0.0, 6.11, 19.95], [1.44, 9.17, 20.81], [1.43, 11.27, 20.8], [1.44, 7.08, 20.78], [0.0, 3.05, 21.65], [0.0, 0.93, 21.62], [0.0, 5.16, 21.58], [1.43, 0.0, 22.43], [1.44, 6.09, 22.38], [0.0, 9.16, 23.38], [2.87, 11.26, 23.32], [0.0, 7.06, 23.27], [1.44, 3.03, 24.23], [1.44, 0.98, 24.09], [1.44, 5.07, 23.97], [0.0, 0.03, 24.91], [0.0, 6.03, 24.8], [1.44, 9.24, 25.91], [1.44, 11.59, 25.89], [1.44, 6.54, 25.81], [1.44, 5.95, 45.29], [1.44, 4.15, 44.78], [0.0, 7.02, 44.74], [1.44, 8.41, 44.43], [0.0, 6.8, 42.81], [1.44, 8.07, 42.4], [0.0, 4.99, 42.36], [0.0, 9.31, 41.91], [1.44, 7.63, 40.44], [1.44, 5.81, 39.94], [0.0, 8.86, 39.94], [1.44, 3.98, 39.45], [0.0, 8.35, 37.99], [1.44, 9.58, 37.5], [0.0, 6.52, 37.5], [0.0, 4.7, 37.01], [1.44, 9.06, 35.55], [1.44, 7.24, 35.06], [0.0, 4.18, 35.06], [1.44, 5.41, 34.57], [0.0, 9.78, 33.11], [1.44, 4.9, 32.62], [0.0, 7.95, 32.62], [0.0, 6.15, 32.13], [1.44, 4.46, 30.66], [1.44, 8.76, 30.24], [0.0, 5.7, 30.14], [1.44, 6.94, 29.75], [0.0, 5.27, 28.13], [1.44, 6.64, 27.73], [0.0, 9.64, 28.16], [0.0, 7.93, 27.59], [1.44, 12.06, 45.29], [1.44, 10.27, 44.78], [0.0, 0.91, 44.74], [1.44, 2.29, 44.43], [0.0, 0.69, 42.81], [1.44, 1.96, 42.4], [0.0, 11.1, 42.36], [0.0, 3.19, 41.91], [1.44, 1.52, 40.44], [1.44, 11.92, 39.94], [0.0, 2.75, 39.94], [1.44, 10.09, 39.45], [0.0, 2.24, 37.99], [1.44, 3.47, 37.5], [0.0, 0.41, 37.5], [0.0, 10.81, 37.01], [1.44, 2.95, 35.55], [1.44, 1.13, 35.06], [0.0, 10.29, 35.06], [1.44, 11.52, 34.57], [0.0, 3.67, 33.11], [1.44, 11.01, 32.62], [0.0, 1.84, 32.62], [0.0, 0.06, 32.14], [1.44, 10.6, 30.69], [1.44, 2.69, 30.15], [0.0, 11.91, 30.18], [1.44, 0.92, 29.68], [0.0, 11.47, 28.3], [1.44, 0.44, 27.63], [0.0, 3.41, 27.63], [0.0, 1.6, 27.03]], "relaxed_positions_A": [[0.0, 3.05, 6.55], [2.87, 0.95, 6.73], [2.87, 5.16, 6.73], [1.43, 0.21, 7.56], [1.43, 5.9, 7.56], [0.0, 9.17, 8.27], [2.87, 11.29, 8.27], [2.87, 7.04, 8.26], [1.43, 3.05, 9.14], [1.43, 0.96, 9.25], [1.43, 5.15, 9.25], [2.87, 12.2, 10.02], [2.87, 6.13, 10.02], [1.44, 9.17, 10.8], [1.43, 11.25, 10.83], [1.43, 7.08, 10.83], [0.0, 3.06, 11.65], [0.0, 0.94, 11.67], [2.87, 5.17, 11.67], [1.43, 0.0, 12.49], [1.43, 6.11, 12.49], [2.87, 9.17, 13.32], [2.87, 11.27, 13.32], [2.87, 7.07, 13.32], [1.43, 3.06, 14.15], [1.43, 0.95, 14.15], [1.43, 5.16, 14.15], [0.0, 0.0, 14.98], [0.0, 6.11, 14.98], [1.43, 9.17, 15.81], [1.43, 11.27, 15.81], [1.43, 7.07, 15.81], [0.0, 3.06, 16.64], [0.0, 0.95, 16.64], [0.0, 5.16, 16.64], [1.43, 0.0, 17.46], [1.43, 6.11, 17.46], [2.87, 9.17, 18.29], [2.87, 11.27, 18.29], [2.87, 7.07, 18.29], [1.43, 3.06, 19.12], [1.43, 0.95, 19.12], [1.43, 5.16, 19.12], [0.0, 0.0, 19.95], [0.0, 6.11, 19.95], [1.44, 9.18, 20.82], [1.43, 11.27, 20.8], [1.43, 7.09, 20.77], [0.0, 3.06, 21.67], [0.0, 0.95, 21.62], [0.0, 5.18, 21.58], [1.44, 0.03, 22.47], [1.44, 6.12, 22.38], [0.0, 9.22, 23.38], [2.87, 11.32, 23.35], [0.0, 7.1, 23.26], [1.44, 3.09, 24.26], [1.44, 1.04, 24.1], [1.44, 5.13, 23.99], [0.0, 0.15, 24.99], [0.0, 6.11, 24.82], [1.44, 9.24, 25.9], [1.44, 11.6, 25.87], [1.44, 6.62, 25.81], [1.44, 5.96, 45.22], [1.44, 4.16, 44.7], [0.0, 7.03, 44.67], [1.44, 8.42, 44.35], [0.0, 6.81, 42.73], [1.44, 8.08, 42.33], [0.0, 5.0, 42.28], [0.0, 9.32, 41.84], [1.44, 7.65, 40.36], [1.44, 5.82, 39.87], [0.0, 8.88, 39.87], [1.44, 3.99, 39.38], [0.0, 8.36, 37.92], [1.44, 9.59, 37.43], [0.0, 6.53, 37.43], [0.0, 4.71, 36.93], [1.44, 9.07, 35.47], [1.44, 7.25, 34.98], [0.0, 4.19, 34.98], [1.44, 5.42, 34.49], [0.0, 9.79, 33.03], [1.44, 4.91, 32.54], [0.0, 7.96, 32.54], [0.0, 6.17, 32.04], [1.44, 4.4, 30.62], [1.44, 8.73, 30.24], [0.0, 5.65, 30.11], [1.44, 6.91, 29.73], [0.0, 5.18, 28.09], [1.44, 6.58, 27.78], [0.0, 9.57, 28.11], [0.0, 7.85, 27.64], [1.44, 12.07, 45.22], [1.44, 10.28, 44.7], [0.0, 0.92, 44.67], [1.44, 2.3, 44.35], [0.0, 0.7, 42.73], [1.44, 1.97, 42.33], [0.0, 11.12, 42.28], [0.0, 3.2, 41.84], [1.44, 1.53, 40.36], [1.44, 11.93, 39.87], [0.0, 2.76, 39.87], [1.44, 10.1, 39.38], [0.0, 2.25, 37.92], [1.44, 3.48, 37.43], [0.0, 0.42, 37.43], [0.0, 10.82, 36.93], [1.44, 2.96, 35.47], [1.44, 1.14, 34.98], [0.0, 10.3, 34.98], [1.44, 11.53, 34.49], [0.0, 3.68, 33.03], [1.44, 11.02, 32.54], [0.0, 1.85, 32.54], [0.0, 0.07, 32.07], [1.44, 10.57, 30.62], [1.44, 2.64, 30.09], [0.0, 11.87, 30.14], [1.44, 0.89, 29.57], [0.0, 11.39, 28.26], [1.44, 0.35, 27.61], [0.0, 3.33, 27.51], [0.0, 1.5, 26.87]], "largest_force_eV_per_A": 0.07}, "run_times": ["structure search with the learned potential PET-MAD and D3 (128 atoms): 260 s on 16 vCPUs (AMD EPYC).", "r²SCAN+rVV10 potentials and edges of a bulk crystal in our DFT code, 2 runs (8 atoms): 3 to 12 s each on 16 vCPUs (AMD EPYC).", "HSE06 band edges of a bulk crystal in our DFT code, 2 runs (8 atoms): 8 to 13 s each on 16 vCPUs (AMD EPYC).", "r²SCAN+rVV10 relaxation of a slab in our DFT code, 3 runs (64 to 128 atoms): 123 to 1,633 s each on 16 vCPUs (AMD EPYC, Intel Xeon).", "r²SCAN+rVV10 single point of a slab in our DFT code, 3 runs (64 to 128 atoms): 33 to 485 s each on 16 vCPUs (AMD EPYC, Intel Xeon)."]}